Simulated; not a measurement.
{"formula": "Ba4YSbO8", "space_group": "Cmmm", "property": "elastic stiffness", "method": {"name": "r²SCAN, from the stresses under small strains with the atoms relaxed, at 0 K", "program": "dft", "known_error": "In our tests of r²SCAN on semiconductors and insulators without moments, the bulk modulus was typically 6% from the measured one (167 crystals), and the shear modulus 4%, mostly too high (57)."}, "notes": ["The values leave out spin–orbit coupling.", "The remaining notes are on the crystal's structure and ground state.", "The gap in r²SCAN is typically 20 to 30% too narrow, by our tests."], "caution": "Some of these results are doubtful; see the notes after them.", "values": {"bulk_modulus_GPa": null, "shear_modulus_GPa": null, "young_modulus_GPa": null, "poisson_ratio": null, "elastically_stable": null, "elastic_constants_GPa": null, "density_g_per_cm3": 6.17}, "structure": {"cell": {"a": 5.933, "b": 13.514, "c": 5.962}, "sites": [["Ba", "4i", 0, 0.3528, 0], ["Ba", "4j", 0, 0.1482, 0.5], ["Y", "2a", 0, 0, 0], ["Sb", "2c", 0.5, 0, 0.5], ["O", "4i", 0, 0.1661, 0], ["O", "4j", 0, 0.3495, 0.5], ["O", "8o", 0.2616, 0, 0.2672]], "relaxed_in": "r²SCAN", "starting_structure": "a guess, made by putting other elements into another crystal's structure, and relaxing or resizing it with learned potentials"}, "ground_state": {"method": "r²SCAN", "program": "dft", "energy_above_hull_meV_per_atom": 0, "magnetic_order": "none"}, "notes_on_the_results": {"notes": ["A strain of about 1% moves atoms by up to 0.19 Å, too far for the stresses to be taken as linear in it, so there are no reliable elastic constants. The crystal is very soft along that motion, or unstable. Atoms of the site O1, counting that element's sites in the structure's order, move furthest, one of them roughly along c, under the strain ε₁ = +1%, ε₄ = +1.5% (x along a and y in the plane of a and b).", "A linear fit to the stresses all the same gives, in GPa, C₁₁ = 182, C₁₂ = 64.9, C₁₃ = 73.1, C₂₂ = 185, C₂₃ = 65.8, C₃₃ = 180, C₄₄ = 28.2, C₅₅ = 76.8, C₆₆ = 45.4 (atoms relaxed under strains of about 1%, x along a and y in the plane of a and b). Hill's mean of those gives a bulk modulus of 106 GPa and a shear modulus of 50.2 GPa. These numbers may be far off, and don't count as results."]}, "run_times": {"this_property": ["r²SCAN relaxation in a fixed cell for the elastic constants, 6 runs (14 atoms, 96 k-points): from 13 s (4 steps) to 20 s (7 steps) on 16 vCPUs (AMD EPYC), summing to 94 s."]}}